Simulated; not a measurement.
{"formula": "Sc2SeO6", "space_group": "P321", "property": "orbital make-up of the electronic states", "method": {"name": "r²SCAN, with Löwdin's projections of the states", "program": "our DFT code", "known_error": "In our tests on 61 crystals, our DFT code and VASP agreed within 0.05 eV on a centre and 1 point on a share nine times in ten, but another choice of orbitals often changes a share by 10 to 60% of itself, and typically moves a centre by 0.1 eV, or by 0.3 for an early metal's d and 0.7 for a metal's p."}, "notes": ["Our DFT code projects the states on free atoms' orbitals, made orthogonal by Löwdin's method, and our own script averages over energy, so counts and shares are approximate.", "A shell's centre is the mean energy of the middle 80% of its filled states, over all its element's atoms, and its marks are the means around their 10% and 90% points. Its count includes its share of the bonds, so a formally empty shell has one too.", "What a shell has below the lowest energy that is counted, as in the 2s bands of N, O and F, is left out, so its count can be short.", "Energies are from the valence-band top, and states are counted down to −12 eV. A shell may have gaps between its marks, so its centre is a mean and needn't be a level. Weight in a distant band can pull a mark far out, and the centre too.", "The shares of the highest filled and the lowest empty state are means over any states that are degenerate with them. Those within 0.3 eV can differ, since a flatter band nearby can outweigh that state.", "The rest of the states lies in shells that aren't named, such as most elements' outer s, or in no orbital, as between the atoms. Most metals' empty p shells aren't projected on, so their neighbours' counts and shares take in part of that weight.", "The d shell of Sc is wide enough to take in part of the neighbours' states, so its weight in the filled states can be too high.", "These states are calculated without spin–orbit coupling, which would split Se 4p.", "The remaining notes are on the crystal's structure and ground state.", "The gap in r²SCAN is typically 20 to 30% too narrow, by our tests."], "structure": {"cell": {"a": 8.476, "c": 4.795}, "sites": [["Sc", "3e", 0.3742, 0, 0], ["Sc", "3f", 0.7096, 0, 0.5], ["Se", "1a", 0, 0, 0], ["Se", "2d", "1/3", "2/3", 0.4982], ["O", "6g", 0.0861, 0.201, 0.2087], ["O", "6g", 0.1336, 0.5844, 0.2846], ["O", "6g", 0.2268, 0.4654, 0.7129]], "relaxed_in": "r²SCAN", "starting_structure": "a guess, made by putting other elements into another crystal's structure, and relaxing or resizing it with learned potentials"}, "values": {"filled_shells": {"Sc 3d": {"electrons_per_atom": 1.1, "centre_eV": -2.67, "lower_mark_eV": -5.9, "upper_mark_eV": -0.8}, "Se 4p": {"electrons_per_atom": 1.4, "centre_eV": -6.16, "lower_mark_eV": -6.5, "upper_mark_eV": -5.5}, "O 2p": {"electrons_per_atom": 4.9, "centre_eV": -2.32, "lower_mark_eV": -5.8, "upper_mark_eV": -0.4}}, "shares_within_0.3_eV_of_the_valence_band_top_percent": {"O 2p": 96, "Sc 3d": 3, "the rest": 1}, "shares_within_0.3_eV_of_the_conduction_band_bottom_percent": {"Sc 3d": 42, "O 2p": 32, "the rest": 26}, "shares_of_the_highest_filled_state_percent": {"O 2p": 98, "Sc 3d": 1, "the rest": 1}, "shares_of_the_lowest_empty_state_percent": {"Sc 3d": 44, "O 2p": 30, "the rest": 26}}, "ground_state": {"method": "r²SCAN", "program": "our DFT code", "energy_above_hull_meV_per_atom": 31, "magnetic_order": "none"}, "run_times": {"this_property": ["Our DFT code, r²SCAN single point with density of states (27 atoms, 96 k-points, 768-point k-mesh for the density of states): 54 s on 16 vCPUs (AMD EPYC)."]}}